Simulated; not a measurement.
{"title": "Diffusion of Co through CsCl-type RuSi, as an interstitial", "series": ["Co in silicides, between the sites", "Guests in CsCl-type RuSi, between the sites"], "method": "Plane-wave PAW DFT in our DFT code, in a neutral periodic cell of the ideal crystal, of fixed size, at 0 K, with no zero-point energy or spin–orbit coupling. The learned potential PET-OMat-S 1.0 proposed starting structures, and gives none of the values. r²SCAN relaxed them with quicker settings: a 2×2×2 k-mesh, a smearing of 0.2 eV, coarser grids, larger cores for a host's late metals, and plane waves that fade out around 390 eV. r²SCAN's energies are single points at those structures, on a 6×6×6 mesh (interpolated from a coarser one) with that cutoff at 510 eV and a search for lower electronic and magnetic states, and are extrapolated from a smearing of 0.1 eV to none. PBEsol, RPBE and optB86b-vdW gave single points on the coarse mesh, with spin only where r²SCAN has moments and with those structures stretched to each one's own lattice, and take r²SCAN's correction for the mesh.", "search": "The potential found 9 forms and tried 36 paths between them. r²SCAN then made 15 relaxations, screened the saddles that could matter by single points, and made 9 climbing-image elastic bands, from bent starts. No saddle's vibrations were calculated. The search lets the guest push out a host atom that stays near, but adds no other defect to the ideal crystal. This is diffusion through the perfect lattice, while in a real film grain boundaries are often much faster.", "definitions": "The migration barrier is the highest saddle of the lowest path found on which the guest can travel without end, over the defect's lowest form. The highest saddle over the guest's own element is the solution energy plus the barrier. The guest comes from hexagonal close-packed Co, whose atoms' moments, in μB, are 1.8 in r²SCAN, 1.6 in PBEsol, 1.6 in RPBE and 1.6 in optB86b-vdW. A relaxation volume is by how much the defect would swell a free crystal, and directions are on the conventional cell's three axes.", "known_errors": "Interstitials' barriers in compounds haven't been checked against measurements. In tests, a final mesh 1.6 times as dense moved 9 barriers by 0.01 eV on average (0.4% of their size, and 0.03 eV at most), and 21 vacancies' formation energies by 0.03 eV on average (1.4% of their size, and 0.13 eV at most). Cells of twice the size moved 14 barriers by 0.09 eV on average (3.0% of their size, and 0.39 eV at most), and 12 vacancies' formation energies by 0.07 eV on average (2.3% of their size, and 0.29 eV at most). VASP in our DFT code's place moved 7 barriers by 0.01 eV on average (0.3% of their size, and 0.02 eV at most), and 4 vacancies' formation energies by 0.01 eV on average (0.3% of their size, and 0.02 eV at most). The search can miss a lower path or form. Of 53 routes that a test searched again, twice as hard and with other potentials, 4 ended with a saddle or a resting form over 0.1 eV lower, and 2 with one that much higher, by up to 23% of the barrier. ", "host": {"name": "CsCl-type RuSi", "structure": "CsCl type", "space_group": "Pm-3m (221)", "r²SCAN lattice constants, Å": [2.914, 2.914, 2.914], "r²SCAN bulk modulus, GPa": 279, "supercell": "108 sites, at least 12.36 Å from their images", "formation energy, eV per atom": {"r²SCAN": -0.65, "PBEsol": -0.71, "RPBE": -0.6, "optB86b-vdW": -0.59}, "r²SCAN mean Bader charges, e": {"Ru": -0.78, "Si": 0.78}, "r²SCAN chemical potentials, in eV from the pure elements'": {"Si-rich": {"Ru": -1.3, "Si": 0.0}}}, "values": {"migration barrier, eV": {"r²SCAN": 0.33, "PBEsol": 0.3, "RPBE": 0.25, "optB86b-vdW": 0.26}, "solution energy, eV": {"r²SCAN": 5.82, "PBEsol": 5.49, "RPBE": 5.21, "optB86b-vdW": 5.2}, "highest saddle over the guest's own element, eV": {"r²SCAN": 6.15, "PBEsol": 5.79, "RPBE": 5.47, "optB86b-vdW": 5.46}, "directions": "That barrier is for travel in all three dimensions.", "agreement": "r²SCAN, PBEsol, RPBE and optB86b-vdW put the migration barrier from 0.25 to 0.33 eV, a spread of 24% of r²SCAN's value."}, "rates": {"about": "Each is log₁₀ of a rate in s⁻¹, as ν exp(−E/kT) with that functional's energy. ν is 3.2 THz, the frequency in a sine-shaped well of the limiting hop's r²SCAN height, length and mass. That leaves out the entropy and the number of equivalent hops, which can add two or more decades, and an error of 0.1 eV is 0.75 decades at 400 °C. Where the barrier is under a few kT, this law doesn't hold.", "one interstitial's passages over the highest saddle": {"100 °C": {"r²SCAN": 8.0, "PBEsol": 8.4, "RPBE": 9.1, "optB86b-vdW": 8.9}, "400 °C": {"r²SCAN": 10.0, "PBEsol": 10.2, "RPBE": 10.6, "optB86b-vdW": 10.5}, "800 °C": {"r²SCAN": 10.9, "PBEsol": 11.1, "RPBE": 11.3, "optB86b-vdW": 11.3}}}, "the lowest form, in r²SCAN": {"form": "The guest lies off the sites, 1.33 Å from the nearest. Empty or shared site: Ru (1.3 Å from the guest). An atom of Ru lies off the sites, 2.08 Å from the guest.", "guest's nearest atoms' distances, Å": {"Si": [2.03, 2.03], "Ru": [2.08, 2.38, 2.38]}, "guest's Bader charge, e": -0.95, "guest's Bader volume, Å³": 11.4, "guest's moment, μB": 0.0, "relaxation volume, Å³": 20.0, "atoms around the guest (x y z from it, Å)": "Si 0.65 -0.65 1.82; Si 0.65 -0.65 -1.82; Ru -1.47 1.47 0.00; Ru 2.16 1.01 0.00; Ru -1.01 -2.16 0.00; Ru 1.95 -1.95 0.00; Si -2.37 -0.50 1.38; Si -2.37 -0.50 -1.38; Si 0.50 2.37 1.38; Si 0.50 2.37 -1.38; Ru -0.95 0.95 2.89; Ru -0.95 0.95 -2.89"}, "the highest saddle, in r²SCAN": {"on a hop in which": "the guest moves 1.69 Å", "guest's nearest atoms' distances, Å": {"Si": [1.97, 2.15, 2.4], "Ru": [2.14, 2.14]}, "guest's Bader charge, e": -0.95, "guest's Bader volume, Å³": 11.3, "guest's moment, μB": 0.0, "relaxation volume, Å³": 20.0, "atoms around the guest (x y z from it, Å)": "Si -1.18 -1.58 0.00; Ru 0.91 0.46 1.88; Ru 0.90 0.46 -1.89; Si -0.82 1.99 0.00; Si 2.16 -1.04 0.00; Ru -2.23 0.31 1.48; Ru -2.22 0.31 -1.48; Si 2.08 1.75 0.00; Ru 0.64 -2.50 1.46; Ru 0.64 -2.50 -1.47; Si -0.75 -1.07 2.97; Si -0.76 -1.07 -2.98"}, "path": {"about": "Energies here are r²SCAN's with the quicker settings, over form A, which is the lowest with the final ones. These hops can be repeated without end, and each round advances the guest by 1.68 Å along [1 1 -1] on average.", "forms": {"A": {"energy, eV": 0.0, "form": "The guest lies off the sites, 1.33 Å from the nearest. Empty or shared site: Ru (1.3 Å from the guest). An atom of Ru lies off the sites, 2.08 Å from the guest."}}, "hops": [{"from": "A", "to": "A", "in which": "the guest moves 1.69 Å", "top, eV": 0.3}]}, "run_times": ["r²SCAN relaxation of the perfect supercell, in our DFT code (108 atoms): 90 s on 16 vCPUs (Intel Xeon).", "r²SCAN single points at the full cutoff, on the fine mesh with a search for lower electronic states, and on the coarse mesh, in our DFT code, 3 runs (108 to 109 atoms): 35 to 53 s each on one H100.", "single points in PBEsol, RPBE, optB86b-vdW, in our DFT code, 2 runs (108 to 109 atoms): 10 to 18 s each on one H100.", "relaxations of a reference crystal or molecule in each functional, in our DFT code, 8 runs (2 to 8 atoms): 6 to 29 s each on 8 vCPUs (AMD EPYC).", "a search for forms and paths with the learned potential PET-OMat-S 1.0, which only proposes structures (109 atoms): 771 s on 8 vCPUs (AMD EPYC).", "a stretch of the search for the lowest path, which is many r²SCAN relaxations and elastic bands, in our DFT code (109 atoms): 453 s on one H100."]}